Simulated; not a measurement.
{"material": "Pm-3m AuZn(100) on P4/nmm BaHCl(001)", "family": "metals on semiconductors and insulators", "design": {"substrate": "BaHCl", "film": "AuZn", "fit": 1}, "method": "One abrupt interface between two stoichiometric slabs in vacuum, at 0 K, with the film strained to the substrate. Indices are on the axes of each space group's standard setting. Each crystal was relaxed beforehand in r²SCAN+rVV10 in VASP. The learned potential PET-MAD ranked its faces and endings, and with D3 chose the arrangement, and but for magnetic metals and some other magnets set the film's thinning and inner displacements and each slab's far face, which DFT holds as they are. r²SCAN+rVV10 in our DFT code (PAW, 480 eV, dipole correction) relaxed up to 6 Å on each side of the interface, and the same atoms of each slab alone, for up to three pairs of endings. The values are those of the pair with the highest work of separation less the cost of its two cuts, which is the potential's less what the bare slabs gain in DFT. Band edges are those of the unstrained bulk crystals in HSE06, plus any spin–orbit shift from r²SCAN in VASP, lined up by the atoms' potentials in each slab's middle, and followed to the interface along any field there.", "check_against_measurements": {"summary": "The barriers were compared with published measurements on 249 pairs, whatever face was measured and with a pair's two barriers related by its measured gap, and were 0.45 eV off for electrons and 0.53 for holes (root mean square), with the largest misses on wide gaps. Their differences between two substrates under one metal beat predicting none, though for electrons only narrowly without the gaps of over 5 eV, but those between two metals on one substrate didn't: they were 0.44 eV off against 0.38, though 70% of those measured at 0.2 eV or more had the right sign. The works were compared with those of 62 pairs, mostly from liquid drops on ceramics or glass and then raised by 28% (the median by which the solid metals' calculated surface energies exceed their liquids' measured surface tensions), and were 0.76 J/m² too high on average, most of all on nitrides, SiC and diamond, and their differences were worse than predicting none (1.04 against 0.54 J/m²). The dipole is unchecked. Where two metals' barriers were calculated to differ by 0.65 eV or more, the measured difference was typically a third of that, so a ranking of metals is the calculation's, and may not hold in real contacts. The 25 electron barriers that were calculated at 0.6 eV or less, with 1.5 eV or more for holes, were 0.5 eV too low on average. About a fifth of the library was added after this comparison: most of its magnets, ordered alloys and semimetals, every crystal of over 24 atoms, and those with Pr, Nd or a noble gas. Eleven electron barriers with those metals, seven of them Cr's, were then 0.77 eV off, or 0.43 without Cr on BN, which was 2.2 eV too low. Three more were stopped unfinished.", "properties": {"electron barrier": {"bar": "missed, with an error in a change of substrate of 0.63 eV, against a bar of 0.40 and 1.31 for predicting no change", "least_change_taken_as_resolved": "0.65 eV"}, "hole barrier": {"bar": "missed, with an error in a change of substrate of 0.80 eV, against a bar of 0.40 and 1.71 for predicting no change", "least_change_taken_as_resolved": "0.8 eV"}}, "failed": {"a barrier's change between two metals on one substrate": "an error of 0.44 eV, against a bar of 0.40 and 0.38 for predicting no change", "work of separation": "an error in a change of 1.04 J/m², against a bar of 0.45 and 0.54 for predicting no change"}}, "known_limit": "Against measurements of liquid metals on crystals with a gap, this method's works of separation did worse than predicting no change. They are those of ideal, clean faces, and can be many times the measured ones, above all on diamond, SiC and nitrides.", "warnings": ["Nothing tests how far the two crystals would react in time, or whether this interface could be grown. Other faces, endings or oxygen contents can give very different values."], "substrate": {"formula": "BaHCl", "space_group": "P4/nmm", "lattice_lengths_A": [4.369, 4.369, 7.188], "face": "(001)", "cells_in_the_ending": 1, "outer_planes_before_relaxing": "Cl, Ba at 1.0 Å, H₂ at 2.5 Å", "on_the_relaxed_bare_face": "each element's outermost atom lies at a depth of 0.0 Å for Cl, 1.0 Å for Ba and 2.5 Å for H", "hse06_gap_eV": 4.43, "r2scan_rvv10_gap_without_spin_orbit_coupling_eV": 3.65, "spin_orbit_coupling_included": true, "bare_ionisation_energy_eV": 6.42, "bare_electron_affinity_eV": 1.98}, "film": {"formula": "AuZn", "space_group": "Pm-3m", "lattice_lengths_A": [3.14, 3.14, 3.14], "face": "(100)", "cells_in_the_ending": 1, "outer_planes_before_relaxing": "Zn, Au at 1.6 Å", "on_the_relaxed_bare_face": "each element's outermost atom lies at a depth of 0.0 Å for Zn and 1.4 Å for Au", "note": "The lattice lengths are the unstrained crystal's, and the bare levels the strained film's.", "bare_work_function_eV": 3.82}, "fit": "2 cells of AuZn(100) on 1 of BaHCl(001), with [01-1] along [100], in 19.1 Å² and 34 atoms; the film is strained by −1.6% and −1.6% in the plane and +3.1% along its normal", "values": {"electron_barrier_eV": 1.14, "hole_barrier_eV": 3.29, "work_of_separation_J_per_m2": 0.52, "shortest_distance_across_A": 2.51, "interface_dipole_eV": 0.7}, "standard_errors": {"work_of_separation_J_per_m2": 0.02, "electron_barrier_eV": 0.74, "hole_barrier_eV": 0.74, "interface_dipole_eV": 0.24, "shortest_distance_across_A": 0.26}, "definitions": {"electron_barrier_eV": "The substrate's conduction edge less the Fermi level.", "hole_barrier_eV": "The Fermi level less the substrate's valence edge.", "work_of_separation_J_per_m2": "The energy to part the interface into two relaxed slabs, with the film still strained.", "shortest_distance_across_A": "The shortest distance between an atom of the substrate and one of the film.", "interface_dipole_eV": "How far joining raises the film's levels against the substrate's, from where a common vacuum level puts them.", "standard_errors": "Rough allowances for tied endings, a field in a slab, charge in r²SCAN's bands or a semimetal's gap on the k-mesh. They aren't statistical, and leave out the method's own error."}, "search": ["the learned potential PET-MAD, with D3's dispersion, relaxed 32 placings of 2 pairs of endings, and has a work of separation of 0.57 J/m² for this one", "BaHCl ends, before relaxing and in one cell of its face, in Cl, Ba at 1.0 Å, H₂ at 2.5 Å", "AuZn ends, before relaxing and in one cell of its face, in Zn, Au at 1.6 Å"], "other_endings": ["in the same DFT with AuZn ending in Au, Zn at 1.6 Å, which ranks 0.06 J/m² behind: electron barrier 2.62 eV, hole barrier 1.81 eV, dipole +0.22 eV and work of separation 0.48 J/m², with a bare work function of 4.82 eV for AuZn and Au–Cl nearest across (its joined cell's furthest atom, of Au, moved 0.20 Å)", "another pair of endings ties with the first, in this ranking or in the potential's alone, so its values could have come first"], "bonding": "shortest distance across 2.51 Å (Zn–Cl, the film's atom first); contacts within 1.17 times their covalent radii and 0.7 Å of both atoms' shortest: Zn–Cl 5.2 per nm² at 2.51 Å, Zn–Ba 5.2 per nm² at 3.47 Å", "structure": {"cell_A": [[4.369, 0.0, 0.0], [0.0, 4.369, 0.0], [0.0, 0.0, 46.08]], "symbols": "Cl Ba H H Ba Cl Cl Ba H H Ba Cl Cl Ba H H Ba Cl Au Zn Au Zn Au Zn Au Zn Au Zn Au Zn Au Zn Au Zn", "substrate_atoms": 18, "positions_from_the_learned_potential_A": [[2.19, 0.0, 6.62], [0.0, 2.18, 7.66], [4.37, 4.37, 9.15], [2.18, 2.18, 9.15], [2.18, 0.0, 10.64], [0.0, 2.18, 11.63], [2.18, 0.0, 13.84], [0.0, 2.18, 14.83], [0.0, 0.0, 16.33], [2.18, 2.18, 16.33], [2.18, 0.0, 17.83], [0.0, 2.18, 18.82], [2.18, 0.0, 21.02], [4.37, 2.18, 22.01], [0.0, 4.35, 23.53], [2.19, 2.18, 23.53], [2.18, 4.36, 25.03], [0.01, 2.16, 25.93], [0.09, 4.07, 39.46], [0.1, 1.89, 37.99], [0.1, 4.08, 36.31], [0.1, 1.89, 34.71], [0.09, 4.06, 33.12], [0.12, 1.83, 31.52], [0.07, 3.97, 29.9], [0.13, 1.74, 28.37], [2.28, 1.89, 39.46], [2.28, 4.07, 37.99], [2.29, 1.89, 36.31], [2.28, 4.08, 34.71], [2.29, 1.91, 33.13], [2.27, 4.14, 31.54], [2.3, 1.99, 29.89], [2.24, 4.2, 28.47]], "relaxed_positions_A": [[2.19, 0.0, 6.62], [0.0, 2.18, 7.66], [4.37, 4.37, 9.15], [2.18, 2.18, 9.15], [2.18, 0.0, 10.64], [0.0, 2.18, 11.63], [2.18, 0.0, 13.84], [0.0, 2.18, 14.83], [0.0, 0.0, 16.33], [2.18, 2.18, 16.33], [2.18, 0.0, 17.83], [0.0, 2.18, 18.82], [2.18, 0.0, 21.02], [4.37, 2.18, 22.03], [0.0, 4.37, 23.52], [2.19, 2.19, 23.52], [2.19, 4.38, 25.02], [0.01, 2.19, 25.96], [0.09, 4.05, 39.45], [0.09, 1.87, 37.98], [0.1, 4.06, 36.3], [0.1, 1.87, 34.7], [0.08, 4.02, 33.11], [0.11, 1.77, 31.5], [0.07, 3.92, 29.89], [0.12, 1.68, 28.41], [2.27, 1.86, 39.45], [2.28, 4.05, 37.98], [2.28, 1.87, 36.3], [2.28, 4.06, 34.7], [2.29, 1.94, 33.11], [2.26, 4.18, 31.52], [2.29, 2.03, 29.88], [2.25, 4.25, 28.49]], "largest_force_eV_per_A": 0.03}, "run_times": ["structure search with the learned potential PET-MAD and D3 (34 atoms): 90 s on 16 vCPUs (AMD EPYC).", "r²SCAN+rVV10 potentials and edges of a bulk crystal in our DFT code (6 atoms): 5 s on 16 vCPUs (AMD EPYC).", "HSE06 band edges of a bulk crystal in our DFT code (6 atoms): 6 s on 16 vCPUs (AMD EPYC).", "r²SCAN+rVV10 relaxation of a slab in our DFT code, 5 runs (16 to 34 atoms): 20 to 88 s each on 16 vCPUs (AMD EPYC, Intel Xeon).", "r²SCAN+rVV10 single point of a slab in our DFT code, 5 runs (16 to 34 atoms): 12 to 129 s each on 16 vCPUs (AMD EPYC, Intel Xeon)."]}